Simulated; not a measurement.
{"reaction": "Ru(dmbd)(CO)2 + SiH3NHSiH3 → RuH(N(SiH3)2)(dmbd)(CO)2", "site": "SiH3NHSiH3 stands for an imide bridge. The surface is silicon nitride.", "fragment": "Ru(dmbd)(CO)2 is a fragment of the precursor Ru(dmbd)(CO)3, and the cost of making it is left out.", "what": "Oxidative addition. It breaks H–N, and makes Ru–H and Ru–N.", "abbreviations": {"dmbd": "2,3-dimethylbutadiene, C6H10"}, "about": "In area-selective deposition, unwanted growth often starts at a few sites or flaws of the surface that should stay bare. This is one first reaction at such a site, of a precursor, a fragment of one, an inhibitor, a co-reactant or a by-product. The second reactant is a small molecule that stands for one site of a surface, and its other groups only cap the bonds that would go on into the solid. It's free in the gas, so it lacks the solid's stiffness, crowding and neighbouring sites, and a cap that bends round and binds can set a value or a trend. Each molecule is taken as a monomer, though some dimerise, as many of Al's do. The entropies and rates are those of two free molecules, so they don't give a chance of sticking to a surface. The reaction was listed by rule, so the same pair may react faster in another way, and its molecules may never have been made. A complex may be held by a cap, and needn't be the lowest. Formulas show which atoms were joined at the start, and no multiple bonds.", "method": {"program": "PySCF 2.15.1, in Gaussian basis sets with density fitting. Elements beyond Kr have scalar-relativistic core potentials, and lighter ones no relativity.", "search": "The learned potential OrbMol-v2 searched each molecule's shapes, conformers and spins. It sought the path from random guesses with the bonds half made, and by drawing the free molecules together, and followed each saddle down on both sides. Isomers of one complex are taken to interconvert freely.", "structures": "The lowest few forms of each molecule and the lowest path's saddles were relaxed in ωB97X-D3(BJ), in def2-TZVP with def2-SVP on C and H. So were that path's intermediates, and the reactants' complex and the deepest one where the potential binds them by over 34 kJ/mol, in one whole spin. That functional also gave the harmonic vibrations (by finite differences), the dipoles, the Mayer bond orders and the Hirshfeld charges, whose free atoms are spherical, spin-restricted Hartree–Fock ones.", "energies": "Single points on those structures in def2-TZVPD, with no counterpoise correction. ωB97M-V is the main method, and each molecule has the spin that is lowest in it. Open shells are unrestricted, and so is a singlet saddle, pair's complex or molecule with a partly filled d shell, where ωB97X-D3(BJ) finds that lower. Those states were tested for stability only in that functional, from which the others start. The d⁰ molecules of Cr, Ru and Os were tested too, unless a doubt says otherwise, but are taken as open shells only where all four functionals prefer that by 8 kJ/mol or more, since exact exchange favours it. Other singlet molecules are restricted and untested. r²SCAN has no exact exchange, and usually puts barriers too low. Spin–orbit coupling is left out, but for the levels of free O, OH and halogen atoms, which are from separate first-order PBE0 runs in our DFT code.", "thermal_terms": "Ideal gases at 1 bar, of rigid rotors with unscaled harmonic vibrations, each in one conformer. The entropy of modes under about 100 cm⁻¹ is damped by Grimme's formula. All the methods share these terms.", "rates": "Transition-state theory from the free reactants over each saddle, with Eckart's tunnelling. That is in series with their meeting, as hard spheres 5 Å across, and with the products' parting, by detailed balance with such a meeting (or for a single product, with its falling apart at kT/h). They're forward rates, in the limit of high pressure, with any complex in a steady state. An error of 10 kJ/mol changes one eightfold at 300 °C. The shared entropies' error can be tenfold too, and isn't in the spread."}, "known_errors": ["Against measurements on small molecules, ωB97M-V missed three of our five marks. Its reaction enthalpies are off by 7 kJ/mol on average (8%) in 27 cases with no transition metal, which passed, and by 20 (24%) in 14 with one, which missed. Its 16 rates of abstraction are off threefold on average, which passed. Its 12 other rates are off twentyfold, and their changes between like cases by 106%, which missed. The worst are its only two of transition metals: Ti(NMe2)4 with NH3 is ten million times too slow, for no known reason, and Fe(CO)4 with H2, which changes spin, 20,000 times too fast. Its 20 activation energies are off by 7 kJ/mol (42%), which missed. In that order CCSD(T), which lacks that Ti case, is off by 6%, 16%, elevenfold, eightfold and 21%. Four more cases have no calculated rate. Nearly all the rates are of silanes and germanes, and none is of Mo, W, Ru, Rh or Ir, nor of an exchange between centres, a silylation, an addition to an oxo or a transfer of O.", "In 47 random cases with a rate, most of them small, a separate search from other random starts gave one over ten times higher in 1 (2%), by 300,000 times, and over ten times lower in 2.", "DFT refines only the potential's lowest saddle for a stage, unless that fails. ", "No site's model was checked against a measurement on a surface. So a small difference between two sites may be chance."], "molecules": {"Ru(dmbd)(CO)2": {"spin": "singlet", "charges_e": ["Ru +0.30"], "dipole_D": 3.22, "symmetry_number": 1}, "SiH3NHSiH3": {"spin": "singlet", "reacting_bonds": ["H–N 1.01 Å, order 0.91"], "dipole_D": 0.92, "symmetry_number": 2}, "RuH(N(SiH3)2)(dmbd)(CO)2": {"search": "This form is from a further search, which made its ligands change places. It's 12 kJ/mol under the first search's in ωB97M-V, from which the path was sought.", "spin": "singlet", "reacting_bonds": ["Ru–H 1.57 Å, order 0.86", "Ru–N 2.16 Å, order 0.40"], "charges_e": ["Ru +0.29"], "dipole_D": 3.18, "symmetry_number": 1}}, "the_parted_bond_in_the_product": "H–N 2.63 Å, order 0.00", "reaction_enthalpy_at_298_K_kJ_mol": {"ωB97M-V": -25.8, "PW6B95-D3(BJ)": -17.2, "PBE0-D3(BJ)": -13.1, "r²SCAN-D4": -22.3, "range": "12.7 kJ/mol, 65% of their mean size", "signs": "agree"}, "of_which_zero_point_kJ_mol": 2.8, "reaction_entropy_at_298_K_J_mol_K": -199.1, "ωB97M-V_reaction_free_energy_at_1_bar_kJ_mol": {"100 °C": 48.5, "200 °C": 68.2, "300 °C": 87.8, "400 °C": 107.1}, "paths": [{"whole_spin": "singlet", "tries": 240, "path": "The lowest found. A lower one may exist.", "stages": [{"saddle_between": "the reactants' complex and the product, by descents on the potential, whose saddle is like this one", "imaginary_mode_cm-1": "1105i", "enthalpy_over_the_free_reactants_at_298_K_kJ_mol": {"ωB97M-V": 48.5, "PW6B95-D3(BJ)": 60.2, "PBE0-D3(BJ)": 54.8, "r²SCAN-D4": 51.2, "range": "11.7 kJ/mol, 22% of their mean size", "signs": "agree"}, "of_which_zero_point_kJ_mol": -3.1, "entropy_at_298_K_J_mol_K": -208.5, "parting": ["H–N 1.57 Å, order 0.20"], "forming": ["Ru–H 1.60 Å, order 0.64", "Ru–N 2.18 Å, order 0.47"], "charge_on_the_first_reactants_atoms_e": 0.32, "structure_Å": "Ru 0.00 0.00 0.00; C 0.97 1.29 -1.43; H 1.97 1.67 -1.23; H 0.27 2.07 -1.76; C 0.87 -0.04 -1.96; C 2.10 -0.83 -2.34; H 2.99 -0.42 -1.84; H 2.02 -1.89 -2.08; H 2.26 -0.75 -3.43; C -0.47 -0.58 -2.06; C -1.52 0.26 -1.59; H -2.51 -0.19 -1.53; H -1.53 1.32 -1.83; C -0.74 -1.98 -2.56; H 0.07 -2.68 -2.33; H -0.85 -1.94 -3.66; H -1.67 -2.36 -2.14; C 1.66 -0.26 0.90; O 2.72 -0.34 1.32; C -0.66 1.57 1.05; O -1.07 2.43 1.65; Si -0.50 -1.61 2.78; H 0.81 -2.31 2.64; H -0.23 -0.34 3.52; H -1.40 -2.45 3.62; N -1.20 -1.34 1.24; H -0.14 -1.59 0.10; Si -2.87 -1.41 0.93; H -3.52 -0.07 0.89; H -3.19 -2.08 -0.36; H -3.53 -2.20 2.01"}], "lowest_complexes_found": [{"what": "the reactants' complex", "enthalpy_over_the_free_reactants_at_298_K_kJ_mol": {"ωB97M-V": -116.7, "PW6B95-D3(BJ)": -106.2, "PBE0-D3(BJ)": -117.7, "r²SCAN-D4": -111.7, "range": "11.5 kJ/mol, 10% of their mean size", "signs": "agree"}, "entropy_at_298_K_J_mol_K": -201.7, "parting": ["H–N 1.01 Å, order 0.91"], "forming": ["Ru–H 3.57 Å, order 0.00", "Ru–N 3.45 Å, order 0.00"], "other_bonds_between_the_two": ["Ru–Si 2.42 Å, order 0.71", "Ru–H 1.63 Å, order 0.56"], "charge_on_the_first_reactants_atoms_e": 0.16}]}], "rates": {"°C": [100, 200, 300, 400], "log10_rate_constant_cm3_per_molecule_and_s": {"ωB97M-V": [-23.7, -22.2, -21.1, -20.3], "PW6B95-D3(BJ)": [-25.3, -23.4, -22.2, -21.2], "PBE0-D3(BJ)": [-24.6, -22.9, -21.7, -20.8], "r²SCAN-D4": [-24.1, -22.5, -21.3, -20.5], "range": [1.6, 1.2, 1.1, 0.9]}, "ωB97M-V_log10_chance_per_collision": [-14.1, -12.7, -11.6, -10.9], "ωB97M-V_limited_at_300_°C_by": "a saddle", "ωB97M-V_tunnelling_factor_at_the_highest_saddle": [2.4, 1.7, 1.4, 1.3]}, "doubts": ["Some of these results are doubtful; see the notes after them."], "notes_on_the_results": {"doubts": ["In the product the new group has bent back and binds the metal again (Ru–H 1.78 Å, order 0.37), which lowers its enthalpy and entropy. A surface may not allow that, unless it's by a neighbouring group of the site itself.", "In the product an atom bridges the metal and a Si (Si–H 1.64 Å, order 0.56), which its formula doesn't show."]}, "run_times": ["search over shapes, conformers and spins, with the learned potential OrbMol-v2, 2 runs (10 to 21 atoms): 15 to 119 s each on 4 vCPUs (AMD EPYC).", "ωB97X-D3(BJ) relaxations and vibrations, and single points in four functionals, in PySCF (21 atoms): 2,797 s on 8 vCPUs (AMD EPYC).", "ωB97X-D3(BJ) relaxations and vibrations, and single points in four functionals, in PySCF (10 atoms): 154 s on 4 vCPUs (Intel Xeon).", "search over shapes, conformers and spins, with the learned potential OrbMol-v2 (31 atoms): 286 s on 16 vCPUs (Intel Xeon).", "ωB97X-D3(BJ) relaxations and vibrations, and single points in four functionals, in PySCF, 3 runs (31 atoms): 7,762 to 11,382 s each on 16 vCPUs (AMD EPYC).", "search for a reaction's path, with the learned potential OrbMol-v2, 3 runs (31 atoms): 1,214 to 1,822 s each on 16 vCPUs (AMD EPYC, Intel Xeon).", "ωB97X-D3(BJ) saddle search and vibrations, and single points in four functionals, in PySCF (31 atoms): 6,257 s on 16 vCPUs (AMD EPYC).", "ωB97X-D3(BJ) relaxation of a complex, its vibrations, and single points in four functionals, in PySCF (31 atoms): 6,123 s on 16 vCPUs (AMD EPYC).", "search for forms with the ligands in other places, with the learned potential OrbMol-v2 (31 atoms): 134 s on 4 vCPUs (AMD EPYC)."]}